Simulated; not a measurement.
{"formula": "Mn9Te8", "space_group": "P1", "property": "magnetic ground state among collinear orders", "method": {"name": "r²SCAN+rVV10", "program": "dft", "known_error": "On insulators without a U in our tests, it told rightly whether a magnet has a net moment or is an antiferromagnet in 124 of 135, missed measured ordered moments by 0.4 μB on average, and gave an order to 9 of 22 that really have none. Its competing phases and elements may have used any of our builds. Put on one zero, their energies agreed within 0.13 meV per atom in nine of ten, but about one magnetic run in fifty ended in another state."}, "notes": ["The moments are spins alone, and a site's is that within a sphere whose radius is about 0.4 of its atom's shortest bond.", "A label such as Mn1 counts that element's sites, in the structure's order.", "The values with spin–orbit coupling rest on a further run, with no atom moved and the spins started along c. All the others leave it out."], "caution": "Some of these results are doubtful; see the notes after them.", "values": {"magnetic_order": "antiferromagnetic", "kind_of_order_is_decided_in_this_method": true, "net_moment_μB_per_formula_unit": 0.0, "site_moments_μB": {"Mn1": [4.23, -4.23], "Mn2": [4.15, -4.15], "Mn3": [4.25, -4.25], "Mn4": [4.17, -4.17], "Mn5": [4.15, -4.15], "Mn6": [4.04, -4.04], "Mn7": [4.09, -4.09], "Mn8": [4.21, -4.21], "Mn9": [4.15, -4.15], "Te4": [0.03, -0.03], "Te7": [0.04, -0.04], "Te8": [0.03, -0.03]}, "with_spin_orbit": {"sizes_of_spin_moments_μB": {"Mn": {"from": 4.05, "to": 4.25}}}, "without_it_on_the_same_k_points": {"sizes_of_spin_moments_μB": {"Mn": {"from": 4.05, "to": 4.25}}}, "list_of_orders": [{"order": "the ground state's order (spins opposed in none of the Mn2–Mn7 pairs at 2.82 Å, all of the Mn6–Mn9 pairs at 2.83 Å, all of the Mn3–Mn6 pairs at 3.10 Å, all of the Mn1–Mn8 pairs at 3.31 Å, all of the Mn4–Mn9 pairs at 3.44 Å, all of the Mn2–Mn8 pairs at 5.10 Å, all of the Mn1–Mn4 pairs at 5.13 Å and all of the Mn1–Mn5 pairs at 5.13 Å)", "energy_meV_per_magnetic_atom": -139}, {"order": "spins opposed in none of the Mn2–Mn7 pairs at 2.82 Å, all of the Mn6–Mn9 pairs at 2.83 Å, none of the Mn3–Mn6 pairs at 3.10 Å, all of the Mn1–Mn8 pairs at 3.31 Å, all of the Mn4–Mn9 pairs at 3.44 Å, all of the Mn2–Mn8 pairs at 5.10 Å, all of the Mn1–Mn4 pairs at 5.13 Å and all of the Mn1–Mn5 pairs at 5.13 Å", "energy_meV_per_magnetic_atom": -125}, {"order": "spins opposed in none of the Mn2–Mn7 pairs at 2.82 Å, all of the Mn6–Mn9 pairs at 2.83 Å, none of the Mn3–Mn6 pairs at 3.10 Å, all of the Mn1–Mn8 pairs at 3.31 Å, none of the Mn4–Mn9 pairs at 3.44 Å, all of the Mn2–Mn8 pairs at 5.10 Å, all of the Mn1–Mn4 pairs at 5.13 Å and all of the Mn1–Mn5 pairs at 5.13 Å", "energy_meV_per_magnetic_atom": -111}, {"order": "spins opposed in all of the Mn2–Mn7 pairs at 2.82 Å, all of the Mn6–Mn9 pairs at 2.83 Å, all of the Mn3–Mn6 pairs at 3.10 Å, none of the Mn1–Mn8 pairs at 3.31 Å, none of the Mn4–Mn9 pairs at 3.44 Å, all of the Mn2–Mn8 pairs at 5.10 Å, all of the Mn1–Mn4 pairs at 5.13 Å and all of the Mn1–Mn5 pairs at 5.13 Å", "energy_meV_per_magnetic_atom": -96}, {"order": "parallel spins", "energy_meV_per_magnetic_atom": 0}]}, "structure": {"cell": {"a": 7.344, "b": 7.672, "c": 8.033, "alpha": 74.57, "beta": 73.95, "gamma": 87.57}, "sites": [["Mn", "1a", 0, 0, 0], ["Mn", "1a", -0.0071, 0.9965, 0.5018], ["Mn", "1a", 0.3988, 0.8366, 0.192], ["Mn", "1a", 0.6258, 0.2386, 0.0357], ["Mn", "1a", 0.6326, 0.2327, 0.5319], ["Mn", "1a", 0.6766, 0.9033, 0.8108], ["Mn", "1a", 0.6655, 0.9027, 0.4218], ["Mn", "1a", 0.7631, 0.6067, 0.1466], ["Mn", "1a", 0.7702, 0.6025, 0.6658], ["Te", "1a", 0.027, 0.7352, 0.8135], ["Te", "1a", 0.0206, 0.7267, 0.31], ["Te", "1a", 0.3772, 0.1127, 0.8798], ["Te", "1a", 0.3714, 0.1104, 0.3775], ["Te", "1a", 0.4776, 0.5775, 0.9802], ["Te", "1a", 0.4902, 0.575, 0.484], ["Te", "1a", 0.9114, 0.2618, 0.7091], ["Te", "1a", 0.9099, 0.2607, 0.2037]], "relaxed_in": "r²SCAN+rVV10", "starting_structure": "a guess, made by putting other elements into another crystal's structure, and relaxing or resizing it with learned potentials"}, "ground_state": {"method": "r²SCAN+rVV10", "program": "dft", "energy_above_hull_meV_per_atom": 120}, "notes_on_the_results": {"notes": ["By their coarse meshes of k-points, the list's energies can be several meV off.", "The crystal's relaxation moved far from the starting structure.", "Spins are opposed in all of the Mn6–Mn9 pairs at 2.83 Å and in all of the Mn7–Mn9 pairs at 2.83 Å.", "This is the lowest state found from 65 collinear starts. The list's distances and energies, per Mn, are from rougher runs with fewer k-points, on one structure close to the final one. With the two compared states relaxed and with the full k-points, this state lies 114 meV per Mn below parallel spins. The list leaves out further states, from −96 up.", "The ground state's band edges weren't searched for again with spin–orbit coupling, so its gap with that may be too wide.", "Calculated moments can open a gap as narrow as this crystal's in one that is really a metal, as r²SCAN's do in TaSe₂, though a real gap may also be wider."]}}